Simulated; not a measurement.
{"formula": "Ag3SbSe4", "space_group": "Pmn2_1", "property": "Bader charges", "method": {"name": "r²SCAN+rVV10, with Bader's analysis of the density", "program": "our DFT code", "known_error": "In our tests on over 100 crystals, our DFT code's and VASP's mean charges of an element differed by 0.01 e in the median, and by about 0.3 e at most, in perchlorates, where our DFT code's match a calculation with all the electrons."}, "notes": ["A Bader charge is not an oxidation state: in a salt it's usually smaller, and in an alloy it also counts how the atoms share the space.", "Our own script averages the atoms' charges, and gives any maximum of the density on a bond between two like atoms of a non-metal or metalloid to those atoms.", "The values leave out spin–orbit coupling.", "The remaining notes are on the crystal's structure and ground state.", "r²SCAN+rVV10 puts Cu's and Ag's filled d levels too high, so such a compound's gap is typically 0.6 to 1.1 eV too narrow, and can close."], "caution": "The crystal's structure or ground state is in some doubt; see the notes after the results.", "values": {"mean_charges_e": {"Ag": 0.33, "Sb": 1.16, "Se": -0.54}, "mean_basin_volumes_Å3": {"Ag": 22.0, "Sb": 22.5, "Se": 30.0}}, "structure": {"cell": {"a": 8.137, "b": 7.531, "c": 6.805}, "sites": [["Ag", "2a", 0, 0.1641, 0], ["Ag", "4b", 0.203, 0.2804, 0.3669], ["Sb", "2a", 0, 0.8039, 0.3981], ["Se", "2a", 0, 0.0964, 0.5783], ["Se", "2a", 0, 0.8192, 0.0285], ["Se", "4b", 0.2454, 0.6238, 0.5025]], "relaxed_in": "r²SCAN+rVV10", "starting_structure": "a guess, made by putting other elements into another crystal's structure, and relaxing or resizing it with learned potentials"}, "ground_state": {"method": "r²SCAN+rVV10", "program": "our DFT code", "energy_above_hull_meV_per_atom": 46, "magnetic_order": "none"}, "notes_on_the_results": {"notes": ["The remaining notes are on the crystal's structure and ground state.", "The crystal's relaxation moved far from the starting structure.", "The ground state's band edges weren't searched for again with spin–orbit coupling, so its gap with that may be too wide."]}, "run_times": {"this_property": ["Our DFT code, r²SCAN+rVV10 single point with Bader charges (16 atoms, 96 k-points): 24 s on 16 vCPUs (AMD EPYC)."]}}